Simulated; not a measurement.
{"material": "P4₂/mnm GeO₂(110) on Pnma YF₃(010)", "family": "junctions of semiconductors and insulators", "design": {"substrate": "YF3", "film": "GeO2", "fit": 1}, "method": "One abrupt interface between two stoichiometric slabs in vacuum, at 0 K, with the film strained to the substrate. Indices are on the axes of each space group's standard setting. Each crystal was relaxed beforehand in r²SCAN+rVV10 in VASP. The learned potential PET-MAD ranked its faces and endings, and with D3 chose the arrangement, and but for magnetic metals and some other magnets set the film's thinning and inner displacements and each slab's far face, which DFT holds as they are. r²SCAN+rVV10 in our DFT code (PAW, 480 eV, dipole correction) relaxed up to 6 Å on each side of the interface, and the same atoms of each slab alone, for up to three pairs of endings. The values are those of the pair with the highest work of separation less the cost of its two cuts, which is the potential's less what the bare slabs gain in DFT. Band edges are those of the unstrained bulk crystals in HSE06, plus any spin–orbit shift from r²SCAN in VASP, lined up by the atoms' potentials in each slab's middle, and followed to the interface along any field there.", "check_against_measurements": {"summary": "The valence offsets were compared with published measurements on 103 pairs, whatever face was measured, and the conduction offsets on 40, many of them derived from measured gaps. They were 0.91 and 0.93 eV off (root mean square). Half of the valence offsets were within 0.38 eV, but 19 missed by over 1 eV, and the worst by 3.9 eV. Sorted afterwards, those with a face that is said to be made neutral by a partly filled plane, or with a warning of a field, did no better than predicting no change, and those with a gap of over 6 eV were about 1.2 eV off. The work and the dipole are unchecked. About a fifth of the library was added after this comparison: most of its magnets, ordered alloys and semimetals, every crystal of over 24 atoms, and those with Pr, Nd or a noble gas.", "properties": {"valence offset": {"bar": "missed, with a mean error in a change of 0.92 eV, against a bar of 0.35 and 1.76 for predicting no change", "least_change_taken_as_resolved": "0.95 eV"}, "conduction offset": {"bar": "missed, with a mean error in a change of 0.70 eV, against a bar of 0.35 and 1.42 for predicting no change", "least_change_taken_as_resolved": "0.95 eV"}}}, "warnings": ["Nothing tests how far the two crystals would react in time, or whether this interface could be grown. Other faces, endings or oxygen contents can give very different values."], "caution": "Some of these results are doubtful; see the notes after them.", "substrate": {"formula": "YF3", "space_group": "Pnma", "lattice_lengths_A": [6.37, 6.835, 4.34], "face": "(010)", "cells_in_the_ending": 1, "outer_planes_before_relaxing": "F₂, Y₂F₂ at 1.3 Å, F₂ at 2.6 Å", "on_the_relaxed_bare_face": "each element's outermost atom lies at a depth of 0.0 Å for F and 1.3 Å for Y", "hse06_gap_eV": 10.31, "r2scan_rvv10_gap_without_spin_orbit_coupling_eV": 8.72, "spin_orbit_coupling_included": true, "bare_ionisation_energy_eV": 10.79, "bare_electron_affinity_eV": 0.48}, "film": {"formula": "GeO2", "space_group": "P4_2/mnm", "lattice_lengths_A": [4.4, 4.4, 2.875], "face": "(110)", "cells_in_the_ending": 1, "outer_planes_before_relaxing": "O, Ge₂O₂ at 1.2 Å, O at 2.4 Å", "on_the_relaxed_bare_face": "each element's outermost atom lies at a depth of 0.0 Å for O and 1.1 Å for Ge", "note": "The lattice lengths are the unstrained crystal's, and the bare levels the strained film's.", "hse06_gap_eV": 3.75, "r2scan_rvv10_gap_without_spin_orbit_coupling_eV": 2.51, "spin_orbit_coupling_included": true, "bare_ionisation_energy_eV": 9.3, "bare_electron_affinity_eV": 5.55}, "fit": "3 cells of GeO₂(110) on 2 of YF₃(010), with [1-10] along [100], in 55.3 Å² and 204 atoms; the film is strained by +2.4% and +0.6% in the plane and +0.0% along its normal", "values": {"valence_offset_eV": 2.74, "conduction_offset_eV": -3.82, "work_of_separation_J_per_m2": 0.82, "shortest_distance_across_A": 1.83, "interface_dipole_eV": 1.25, "alignment": "straddling (type I), with the lower conduction edge in GeO₂ and the higher valence edge in GeO₂"}, "standard_errors": {}, "definitions": {"valence_offset_eV": "The film's valence edge less the substrate's.", "conduction_offset_eV": "The film's conduction edge less the substrate's.", "work_of_separation_J_per_m2": "The energy to part the interface into two relaxed slabs, with the film still strained.", "shortest_distance_across_A": "The shortest distance between an atom of the substrate and one of the film.", "interface_dipole_eV": "How far joining raises the film's levels against the substrate's, from where a common vacuum level puts them."}, "search": ["the learned potential PET-MAD, with D3's dispersion, relaxed 32 placings, and has a work of separation of 0.72 J/m² for this one", "YF₃ ends, before relaxing and in one cell of its face, in F₂, Y₂F₂ at 1.3 Å, F₂ at 2.6 Å", "GeO₂ ends, before relaxing and in one cell of its face, in O, Ge₂O₂ at 1.2 Å, O at 2.4 Å"], "other_endings": [], "bonding": "shortest distance across 1.83 Å (Ge–F, the film's atom first); contacts within 1.17 times their covalent radii and 0.7 Å of both atoms' shortest: Ge–F 3.6 per nm² at 1.83–1.93 Å, O–Y 5.4 per nm² at 2.33–2.90 Å", "structure": {"cell_A": [[0.0, 6.37, 0.0], [-8.679, 0.0, 0.0], [0.0, 0.0, 51.84]], "symbols": "F F Y Y F F F F F F Y Y F F F F F F Y Y F F F F F F Y Y F F F F F F Y Y F F F F F F Y Y F F F F F F Y Y F F F F F F Y Y F F F F F F Y Y F F F F F F Y Y F F F F F F Y Y F F F F F F Y Y F F F F O Ge Ge O O O O Ge Ge O O O O Ge Ge O O O O Ge Ge O O O O Ge Ge O O O O Ge Ge O O O O Ge Ge O O O O Ge Ge O O O O Ge Ge O O O O Ge Ge O O O O Ge Ge O O O O Ge Ge O O O O Ge Ge O O O O Ge Ge O O O O Ge Ge O O O O Ge Ge O O O O Ge Ge O O O O Ge Ge O O O", "substrate_atoms": 96, "positions_from_the_learned_potential_A": [[-1.57, 4.19, 6.52], [-0.6, 1.01, 6.52], [-0.34, 5.56, 7.79], [-1.83, 2.38, 7.79], [-3.89, 3.32, 7.75], [-2.61, 0.13, 7.75], [-0.55, 1.05, 9.11], [-1.62, 4.24, 9.11], [-3.82, 5.33, 9.94], [-2.69, 2.14, 9.94], [-4.07, 0.84, 11.23], [-2.45, 4.02, 11.23], [-0.37, 3.05, 11.24], [-1.8, 6.23, 11.24], [-2.68, 2.13, 12.52], [-3.83, 5.31, 12.52], [-1.66, 4.24, 13.38], [-0.51, 1.06, 13.38], [-0.27, 5.54, 14.66], [-1.9, 2.35, 14.66], [-3.97, 3.32, 14.66], [-2.54, 0.13, 14.66], [-0.51, 1.06, 15.94], [-1.66, 4.24, 15.94], [-3.83, 5.31, 16.8], [-2.68, 2.13, 16.8], [-4.07, 0.83, 18.08], [-2.44, 4.02, 18.08], [-0.37, 3.05, 18.08], [-1.8, 6.24, 18.08], [-2.68, 2.13, 19.36], [-3.83, 5.31, 19.36], [-1.66, 4.24, 20.22], [-0.51, 1.06, 20.22], [-0.27, 5.56, 21.47], [-1.93, 2.35, 21.51], [-4.0, 3.33, 21.48], [-2.55, 0.13, 21.49], [-0.53, 1.07, 22.83], [-1.7, 4.32, 22.72], [-3.89, 5.26, 23.91], [-2.79, 2.27, 23.52], [-4.04, 0.96, 25.06], [-2.15, 4.17, 24.89], [-0.14, 2.96, 24.93], [-1.96, 0.06, 24.89], [-2.43, 2.38, 25.82], [-3.58, 4.89, 26.56], [-5.91, 4.19, 6.52], [-4.94, 1.01, 6.52], [-4.68, 5.56, 7.79], [-6.17, 2.38, 7.79], [-8.23, 3.32, 7.75], [-6.95, 0.13, 7.75], [-4.89, 1.05, 9.11], [-5.96, 4.24, 9.11], [-8.16, 5.33, 9.94], [-7.03, 2.14, 9.94], [-8.41, 0.84, 11.23], [-6.79, 4.02, 11.23], [-4.71, 3.05, 11.24], [-6.14, 6.23, 11.24], [-7.02, 2.13, 12.52], [-8.17, 5.31, 12.52], [-6.0, 4.24, 13.38], [-4.85, 1.06, 13.38], [-4.61, 5.54, 14.66], [-6.24, 2.35, 14.66], [-8.31, 3.32, 14.66], [-6.88, 0.13, 14.66], [-4.85, 1.06, 15.94], [-6.0, 4.24, 15.94], [-8.17, 5.31, 16.8], [-7.02, 2.13, 16.8], [-8.41, 0.83, 18.08], [-6.78, 4.02, 18.08], [-4.71, 3.05, 18.08], [-6.14, 6.24, 18.08], [-7.02, 2.13, 19.36], [-8.17, 5.31, 19.36], [-6.0, 4.24, 20.22], [-4.85, 1.06, 20.22], [-4.59, 5.53, 21.53], [-6.24, 2.32, 21.51], [-8.31, 3.34, 21.53], [-6.88, 0.12, 21.5], [-4.86, 1.0, 22.79], [-6.02, 4.23, 22.76], [-8.3, 5.33, 23.68], [-7.02, 2.08, 23.7], [-8.51, 0.79, 25.11], [-6.83, 4.05, 24.8], [-4.98, 2.94, 25.1], [-6.29, 6.3, 24.95], [-6.43, 4.62, 26.76], [-0.33, 5.11, 26.13], [-6.48, 4.6, 45.32], [-6.47, 1.41, 43.96], [-7.92, 4.6, 44.25], [-7.92, 0.24, 44.23], [-7.92, 2.58, 44.24], [-6.47, 4.6, 42.89], [-6.47, 1.41, 42.16], [-6.47, 4.6, 41.02], [-7.92, 1.41, 40.92], [-7.92, 3.35, 40.97], [-7.92, 5.85, 40.97], [-6.47, 1.41, 39.77], [-6.47, 4.6, 39.07], [-6.47, 1.42, 37.86], [-7.92, 4.6, 37.86], [-7.92, 0.18, 37.86], [-7.92, 2.65, 37.86], [-6.47, 4.6, 36.66], [-6.47, 1.41, 35.96], [-6.47, 4.6, 34.75], [-7.92, 1.42, 34.75], [-7.92, 3.37, 34.75], [-7.92, 5.83, 34.75], [-6.47, 1.41, 33.55], [-6.47, 4.6, 32.85], [-6.47, 1.4, 31.64], [-7.91, 4.57, 31.69], [-7.92, 0.16, 31.62], [-7.93, 2.62, 31.66], [-6.47, 4.52, 30.46], [-6.48, 1.44, 29.75], [-6.45, 4.55, 28.61], [-7.92, 1.38, 28.5], [-7.94, 3.37, 28.44], [-7.91, 5.77, 28.57], [-6.52, 1.39, 27.3], [-0.69, 4.6, 45.32], [-0.69, 1.41, 43.96], [-2.14, 4.6, 44.25], [-2.13, 0.24, 44.23], [-2.14, 2.58, 44.24], [-0.69, 4.6, 42.89], [-0.69, 1.41, 42.16], [-0.69, 4.6, 41.02], [-2.13, 1.41, 40.92], [-2.13, 3.35, 40.97], [-2.13, 5.85, 40.97], [-0.69, 1.41, 39.77], [-0.69, 4.6, 39.07], [-0.69, 1.42, 37.86], [-2.13, 4.6, 37.86], [-2.13, 0.18, 37.86], [-2.13, 2.65, 37.86], [-0.69, 4.6, 36.66], [-0.69, 1.41, 35.96], [-0.69, 4.6, 34.75], [-2.13, 1.42, 34.75], [-2.13, 3.37, 34.75], [-2.13, 5.83, 34.75], [-0.69, 1.41, 33.55], [-0.69, 4.6, 32.85], [-0.69, 1.4, 31.62], [-2.15, 4.59, 31.66], [-2.13, 0.17, 31.62], [-2.13, 2.64, 31.68], [-0.68, 4.55, 30.47], [-0.7, 1.43, 29.72], [-0.64, 4.58, 28.66], [-2.14, 1.36, 28.41], [-2.09, 3.38, 28.32], [-2.08, 5.78, 28.49], [-0.62, 1.29, 27.28], [-3.58, 4.6, 45.32], [-3.58, 1.41, 43.96], [-5.03, 4.6, 44.25], [-5.03, 0.24, 44.23], [-5.03, 2.58, 44.24], [-3.58, 4.6, 42.89], [-3.58, 1.41, 42.16], [-3.58, 4.6, 41.02], [-5.03, 1.41, 40.92], [-5.03, 3.35, 40.97], [-5.03, 5.85, 40.97], [-3.58, 1.41, 39.77], [-3.58, 4.6, 39.07], [-3.58, 1.42, 37.86], [-5.03, 4.6, 37.86], [-5.03, 0.18, 37.86], [-5.03, 2.65, 37.86], [-3.58, 4.6, 36.66], [-3.58, 1.41, 35.96], [-3.58, 4.6, 34.75], [-5.03, 1.42, 34.75], [-5.03, 3.37, 34.75], [-5.03, 5.83, 34.75], [-3.58, 1.41, 33.55], [-3.58, 4.6, 32.85], [-3.57, 1.41, 31.61], [-5.01, 4.57, 31.64], [-5.02, 0.16, 31.63], [-5.02, 2.62, 31.67], [-3.57, 4.56, 30.44], [-3.55, 1.45, 29.73], [-3.57, 4.6, 28.49], [-5.07, 1.38, 28.5], [-4.99, 3.36, 28.46], [-5.01, 5.76, 28.59], [-3.68, 1.21, 27.33]], "relaxed_positions_A": [[-1.57, 4.19, 6.52], [-0.6, 1.01, 6.52], [-0.34, 5.56, 7.79], [-1.83, 2.38, 7.79], [-3.89, 3.32, 7.75], [-2.61, 0.13, 7.75], [-0.55, 1.05, 9.11], [-1.62, 4.24, 9.11], [-3.82, 5.33, 9.94], [-2.69, 2.14, 9.94], [-4.07, 0.84, 11.23], [-2.45, 4.02, 11.23], [-0.37, 3.05, 11.24], [-1.8, 6.23, 11.24], [-2.68, 2.13, 12.52], [-3.83, 5.31, 12.52], [-1.66, 4.24, 13.38], [-0.51, 1.06, 13.38], [-0.27, 5.54, 14.66], [-1.9, 2.35, 14.66], [-3.97, 3.32, 14.66], [-2.54, 0.13, 14.66], [-0.51, 1.06, 15.94], [-1.66, 4.24, 15.94], [-3.83, 5.31, 16.8], [-2.68, 2.13, 16.8], [-4.07, 0.83, 18.08], [-2.44, 4.02, 18.08], [-0.37, 3.05, 18.08], [-1.8, 6.24, 18.08], [-2.68, 2.13, 19.36], [-3.83, 5.31, 19.36], [-1.66, 4.24, 20.22], [-0.51, 1.06, 20.22], [-0.27, 5.58, 21.48], [-1.9, 2.36, 21.5], [-3.99, 3.34, 21.45], [-2.55, 0.14, 21.5], [-0.55, 1.08, 22.83], [-1.69, 4.32, 22.71], [-3.89, 5.29, 23.87], [-2.81, 2.3, 23.52], [-4.01, 1.0, 25.0], [-2.12, 4.2, 24.88], [-0.13, 2.95, 24.95], [-1.93, 0.1, 24.89], [-2.43, 2.4, 25.81], [-3.56, 4.75, 26.59], [-5.91, 4.19, 6.52], [-4.94, 1.01, 6.52], [-4.68, 5.56, 7.79], [-6.17, 2.38, 7.79], [-8.23, 3.32, 7.75], [-6.95, 0.13, 7.75], [-4.89, 1.05, 9.11], [-5.96, 4.24, 9.11], [-8.16, 5.33, 9.94], [-7.03, 2.14, 9.94], [-8.41, 0.84, 11.23], [-6.79, 4.02, 11.23], [-4.71, 3.05, 11.24], [-6.14, 6.23, 11.24], [-7.02, 2.13, 12.52], [-8.17, 5.31, 12.52], [-6.0, 4.24, 13.38], [-4.85, 1.06, 13.38], [-4.61, 5.54, 14.66], [-6.24, 2.35, 14.66], [-8.31, 3.32, 14.66], [-6.88, 0.13, 14.66], [-4.85, 1.06, 15.94], [-6.0, 4.24, 15.94], [-8.17, 5.31, 16.8], [-7.02, 2.13, 16.8], [-8.41, 0.83, 18.08], [-6.78, 4.02, 18.08], [-4.71, 3.05, 18.08], [-6.14, 6.24, 18.08], [-7.02, 2.13, 19.36], [-8.17, 5.31, 19.36], [-6.0, 4.24, 20.22], [-4.85, 1.06, 20.22], [-4.58, 5.53, 21.52], [-6.23, 2.33, 21.5], [-8.3, 3.34, 21.54], [-6.89, 0.13, 21.5], [-4.85, 1.01, 22.79], [-6.01, 4.26, 22.73], [-8.31, 5.33, 23.68], [-6.99, 2.06, 23.68], [-8.47, 0.77, 25.16], [-6.82, 4.04, 24.75], [-4.99, 2.92, 25.06], [-6.28, 6.26, 24.94], [-6.46, 4.5, 26.77], [-0.32, 5.08, 26.11], [-6.5, 4.49, 45.3], [-6.5, 1.3, 43.94], [-7.95, 4.49, 44.23], [-7.95, 0.13, 44.22], [-7.95, 2.47, 44.22], [-6.5, 4.49, 42.88], [-6.5, 1.3, 42.14], [-6.5, 4.49, 41.01], [-7.95, 1.3, 40.91], [-7.95, 3.24, 40.95], [-7.95, 5.74, 40.96], [-6.5, 1.3, 39.75], [-6.5, 4.49, 39.05], [-6.5, 1.31, 37.85], [-7.95, 4.49, 37.85], [-7.95, 0.07, 37.85], [-7.95, 2.54, 37.85], [-6.5, 4.49, 36.64], [-6.5, 1.3, 35.94], [-6.5, 4.49, 34.74], [-7.95, 1.3, 34.74], [-7.95, 3.26, 34.74], [-7.95, 5.72, 34.74], [-6.5, 1.3, 33.54], [-6.5, 4.49, 32.83], [-6.5, 1.31, 31.62], [-7.95, 4.49, 31.68], [-7.95, 0.07, 31.62], [-7.95, 2.54, 31.64], [-6.51, 4.45, 30.46], [-6.52, 1.35, 29.74], [-6.5, 4.49, 28.6], [-7.96, 1.31, 28.5], [-8.0, 3.3, 28.48], [-7.96, 5.7, 28.57], [-6.58, 1.33, 27.29], [-0.72, 4.49, 45.3], [-0.72, 1.3, 43.94], [-2.16, 4.49, 44.23], [-2.16, 0.13, 44.22], [-2.16, 2.47, 44.22], [-0.71, 4.49, 42.88], [-0.72, 1.3, 42.14], [-0.72, 4.49, 41.01], [-2.16, 1.3, 40.91], [-2.16, 3.24, 40.95], [-2.16, 5.74, 40.96], [-0.72, 1.3, 39.75], [-0.72, 4.49, 39.05], [-0.72, 1.31, 37.85], [-2.16, 4.49, 37.85], [-2.16, 0.07, 37.85], [-2.16, 2.54, 37.85], [-0.72, 4.49, 36.64], [-0.72, 1.3, 35.94], [-0.72, 4.49, 34.74], [-2.16, 1.3, 34.74], [-2.16, 3.26, 34.74], [-2.16, 5.72, 34.74], [-0.72, 1.3, 33.54], [-0.72, 4.49, 32.83], [-0.73, 1.31, 31.61], [-2.17, 4.49, 31.66], [-2.16, 0.07, 31.63], [-2.17, 2.55, 31.64], [-0.72, 4.47, 30.47], [-0.74, 1.35, 29.7], [-0.71, 4.52, 28.67], [-2.18, 1.31, 28.39], [-2.14, 3.31, 28.37], [-2.13, 5.71, 28.48], [-0.66, 1.26, 27.27], [-3.61, 4.49, 45.3], [-3.61, 1.3, 43.94], [-5.06, 4.49, 44.23], [-5.06, 0.13, 44.22], [-5.06, 2.47, 44.22], [-3.61, 4.49, 42.88], [-3.61, 1.3, 42.14], [-3.61, 4.49, 41.01], [-5.06, 1.3, 40.91], [-5.06, 3.24, 40.95], [-5.06, 5.74, 40.96], [-3.61, 1.3, 39.75], [-3.61, 4.49, 39.05], [-3.61, 1.31, 37.85], [-5.06, 4.49, 37.85], [-5.06, 0.07, 37.85], [-5.06, 2.54, 37.85], [-3.61, 4.49, 36.64], [-3.61, 1.3, 35.94], [-3.61, 4.49, 34.74], [-5.06, 1.3, 34.74], [-5.06, 3.26, 34.74], [-5.06, 5.72, 34.74], [-3.61, 1.3, 33.54], [-3.61, 4.49, 32.83], [-3.6, 1.31, 31.59], [-5.04, 4.49, 31.63], [-5.05, 0.07, 31.61], [-5.05, 2.54, 31.64], [-3.59, 4.49, 30.42], [-3.6, 1.35, 29.69], [-3.62, 4.52, 28.5], [-5.11, 1.3, 28.47], [-5.04, 3.27, 28.48], [-5.08, 5.71, 28.58], [-3.71, 1.13, 27.3]], "largest_force_eV_per_A": 0.197}, "notes_on_the_results": {"warnings": ["The joined cell has rearranged, moving an atom of F in YF₃ by 2.5 Å, and another search could end elsewhere.", "The crystals have begun to react or mix, and the values include that. These atoms have lost at least half of their shortest bonds to their own crystal, and are bonded to the other: 2 F of YF₃ (from Y to Ge)."]}, "run_times": ["structure search with the learned potential PET-MAD and D3 (204 atoms): 770 s on 16 vCPUs (AMD EPYC).", "r²SCAN+rVV10 potentials and edges of a bulk crystal in our DFT code, 2 runs (6 to 16 atoms): 4 to 5 s each on 16 vCPUs (AMD EPYC).", "HSE06 band edges of a bulk crystal in our DFT code, 2 runs (6 to 16 atoms): 5 to 9 s each on 16 vCPUs (AMD EPYC, Intel Xeon).", "r²SCAN+rVV10 relaxation of a slab in our DFT code, 3 runs (96 to 204 atoms): 119 to 1,020 s each on 16 vCPUs (AMD EPYC, Intel Xeon).", "r²SCAN+rVV10 single point of a slab in our DFT code, 3 runs (96 to 204 atoms): 38 to 403 s each on 16 vCPUs (AMD EPYC)."]}